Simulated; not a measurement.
{"formula": "ScRu2Si2", "space_group": "Pbcm", "property": "orbital make-up of the electronic states", "method": {"name": "r²SCAN, with Löwdin's projections of the states", "program": "our DFT code", "known_error": "In our tests on 61 crystals, our DFT code and VASP agreed within 0.05 eV on a centre and 1 point on a share nine times in ten, but another choice of orbitals often changes a share by 10 to 60% of itself, and typically moves a centre by 0.1 eV, or by 0.3 for an early metal's d and 0.7 for a metal's p."}, "notes": ["Our DFT code projects the states on free atoms' orbitals, made orthogonal by Löwdin's method, and our own script averages over energy, so counts and shares are approximate.", "A shell's centre is the mean energy of the middle 80% of its filled states, over all its element's atoms, and its marks are the means around their 10% and 90% points. Its count includes its share of the bonds, so a formally empty shell has one too.", "Energies are from the Fermi level, and states are counted down to −12 eV, or −17 for Sc 3d and Si 3p. A shell may have gaps between its marks, so its centre is a mean and needn't be a level. Weight in a distant band can pull a mark far out, and the centre too.", "Densities of states are of both spins, and are converged to about 5%, except beside narrow peaks and in dips. Those at the Fermi level are averaged over about 0.1 eV, so beside a steep edge they take in its tail.", "The rest of the states lies in shells that aren't named, such as most elements' outer s, or in no orbital, as between the atoms. Most metals' empty p shells aren't projected on, so their neighbours' counts and shares take in part of that weight.", "The d shell of Sc is wide enough to take in part of the neighbours' states, so its weight in the filled states and at the Fermi level can be too high.", "The remaining notes are on the crystal's structure and ground state.", "r²SCAN can give a metal moments that are too large, or that the real one lacks, and can choose the wrong order."], "caution": "The crystal's structure or ground state is in some doubt; see the notes after the results.", "values": {"filled_shells": {"Sc 3d": {"electrons_per_atom": 1.9, "centre_eV": -2.53, "lower_mark_eV": -6.9, "upper_mark_eV": -0.6}, "Ru 4d": {"electrons_per_atom": 7.5, "centre_eV": -3.0, "lower_mark_eV": -5.6, "upper_mark_eV": -1.0}, "Si 3p": {"electrons_per_atom": 2.8, "centre_eV": -4.15, "lower_mark_eV": -7.0, "upper_mark_eV": -1.3}}, "states_at_the_fermi_level_per_eV_per_atom": 0.11, "mean_states_per_eV_per_atom_in_ranges_from_the_fermi_level": {"−1.5 to 0 eV": 0.59, "−0.3 to 0 eV": 0.15, "0 to 0.3 eV": 0.39, "0 to 1.5 eV": 0.53}, "shares_at_the_fermi_level_percent": {"Ru 4d": 57, "Sc 3d": 19, "Si 3p": 16, "the rest": 8}, "states_at_the_fermi_level_per_eV_per_atom_of_its_element": {"Sc 3d": 0.11, "Ru 4d": 0.16, "Si 3p": 0.045}}, "structure": {"cell": {"a": 7.642, "b": 7.327, "c": 5.22}, "sites": [["Sc", "4d", 0.2447, 0.0958, 0.25], ["Ru", "4c", 0.8854, 0.25, 0], ["Ru", "4d", 0.3834, 0.4886, 0.25], ["Si", "4c", 0.542, 0.25, 0], ["Si", "4d", 0.0816, 0.4484, 0.25]], "relaxed_in": "r²SCAN", "starting_structure": "a guess, made by putting other elements into another crystal's structure, and relaxing or resizing it with learned potentials"}, "ground_state": {"method": "r²SCAN", "program": "our DFT code", "energy_above_hull_meV_per_atom": 14, "magnetic_order": "antiferromagnetic"}, "notes_on_the_results": {"notes": ["Within 1.5 eV of the Fermi level the density of states, per eV and atom and averaged over about 0.1 eV, is highest (0.85) at −1.45 eV. Within 1.5 eV of the Fermi level it is lowest (0.087) at −0.10 eV.", "The remaining notes are on the crystal's structure and ground state.", "The ground state leaves out spin–orbit coupling, which is strong on Ru, and can change or remove the moments, and with them the order and any gap."]}, "run_times": {"this_property": ["Our DFT code, r²SCAN single point with density of states (20 atoms, 175 k-points, 1,053-point k-mesh for the density of states, spin-polarised): 2.8 min on 16 vCPUs (AMD EPYC)."]}}